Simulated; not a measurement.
{"material": "Im-3m Na(110) on F-43m ZnSe(110)", "family": "metals on semiconductors and insulators", "design": {"substrate": "ZnSe", "film": "Na", "fit": 1}, "method": "One abrupt interface between two stoichiometric slabs in vacuum, at 0 K, with the film strained to the substrate. Indices are on the axes of each space group's standard setting. Each crystal was relaxed beforehand in r²SCAN+rVV10 in VASP. The learned potential PET-MAD ranked its faces and endings, and with D3 chose the arrangement, and but for magnetic metals and some other magnets set the film's thinning and inner displacements and each slab's far face, which DFT holds as they are. r²SCAN+rVV10 in our DFT code (PAW, 480 eV, dipole correction) relaxed up to 6 Å on each side of the interface, and the same atoms of each slab alone, for up to three pairs of endings. The values are those of the pair with the highest work of separation less the cost of its two cuts, which is the potential's less what the bare slabs gain in DFT. Band edges are those of the unstrained bulk crystals in HSE06, plus any spin–orbit shift from r²SCAN in VASP, lined up by the atoms' potentials in each slab's middle, and followed to the interface along any field there.", "check_against_measurements": {"summary": "The barriers were compared with published measurements on 249 pairs, whatever face was measured and with a pair's two barriers related by its measured gap, and were 0.45 eV off for electrons and 0.53 for holes (root mean square), with the largest misses on wide gaps. Their differences between two substrates under one metal beat predicting none, though for electrons only narrowly without the gaps of over 5 eV, but those between two metals on one substrate didn't: they were 0.44 eV off against 0.38, though 70% of those measured at 0.2 eV or more had the right sign. The works were compared with those of 62 pairs, mostly from liquid drops on ceramics or glass and then raised by 28% (the median by which the solid metals' calculated surface energies exceed their liquids' measured surface tensions), and were 0.76 J/m² too high on average, most of all on nitrides, SiC and diamond, and their differences were worse than predicting none (1.04 against 0.54 J/m²). The dipole is unchecked. Where two metals' barriers were calculated to differ by 0.65 eV or more, the measured difference was typically a third of that, so a ranking of metals is the calculation's, and may not hold in real contacts. The 25 electron barriers that were calculated at 0.6 eV or less, with 1.5 eV or more for holes, were 0.5 eV too low on average. About a fifth of the library was added after this comparison: most of its magnets, ordered alloys and semimetals, every crystal of over 24 atoms, and those with Pr, Nd or a noble gas. Eleven electron barriers with those metals, seven of them Cr's, were then 0.77 eV off, or 0.43 without Cr on BN, which was 2.2 eV too low. Three more were stopped unfinished.", "properties": {"electron barrier": {"bar": "missed, with an error in a change of substrate of 0.63 eV, against a bar of 0.40 and 1.31 for predicting no change", "least_change_taken_as_resolved": "0.65 eV"}, "hole barrier": {"bar": "missed, with an error in a change of substrate of 0.80 eV, against a bar of 0.40 and 1.71 for predicting no change", "least_change_taken_as_resolved": "0.8 eV"}}, "failed": {"a barrier's change between two metals on one substrate": "an error of 0.44 eV, against a bar of 0.40 and 0.38 for predicting no change", "work of separation": "an error in a change of 1.04 J/m², against a bar of 0.45 and 0.54 for predicting no change"}}, "known_limit": "Against measurements of liquid metals on crystals with a gap, this method's works of separation did worse than predicting no change. They are those of ideal, clean faces, and can be many times the measured ones, above all on diamond, SiC and nitrides. Our DFT code often warns that a k-mesh, which is shifted off Γ, lacks the crystal's symmetry. For 107 bulk crystals with that warning, the HSE06 gaps were within 0.1 eV of VASP's. Its effect on the slabs is untested.", "warnings": ["Nothing tests how far the two crystals would react in time, or whether this interface could be grown. Other faces, endings or oxygen contents can give very different values."], "caution": "Some of these results are doubtful; see the notes after them.", "substrate": {"formula": "ZnSe", "space_group": "F-43m", "lattice_lengths_A": [5.645, 5.645, 5.645], "face": "(110)", "cells_in_the_ending": 1, "outer_planes_before_relaxing": "ZnSe, ZnSe at 2.0 Å", "on_the_relaxed_bare_face": "each element's outermost atom lies at a depth of 0.0 Å for Se and 0.6 Å for Zn", "hse06_gap_eV": 2.34, "r2scan_rvv10_gap_without_spin_orbit_coupling_eV": 1.87, "spin_orbit_coupling_included": true, "bare_ionisation_energy_eV": 6.18, "bare_electron_affinity_eV": 3.84}, "film": {"formula": "Na", "space_group": "Im-3m", "lattice_lengths_A": [4.183, 4.183, 4.183], "face": "(110)", "cells_in_the_ending": 1, "outer_planes_before_relaxing": "Na, Na at 3.0 Å", "note": "The lattice lengths are the unstrained crystal's, and the bare levels the strained film's.", "bare_work_function_eV": 2.91}, "fit": "11 cells of Na(110) on 6 of ZnSe(110), with [1-13] along [1-1-2], in 135.2 Å² and 164 atoms; the film is strained by −0.4% and −0.4% in the plane and +0.5% along its normal", "values": {"electron_barrier_eV": 0.31, "hole_barrier_eV": 2.04, "work_of_separation_J_per_m2": 0.63, "shortest_distance_across_A": 2.82, "interface_dipole_eV": -1.23}, "standard_errors": {"electron_barrier_eV": 0.2, "hole_barrier_eV": 0.2, "interface_dipole_eV": 0.2}, "definitions": {"electron_barrier_eV": "The substrate's conduction edge less the Fermi level.", "hole_barrier_eV": "The Fermi level less the substrate's valence edge.", "work_of_separation_J_per_m2": "The energy to part the interface into two relaxed slabs, with the film still strained.", "shortest_distance_across_A": "The shortest distance between an atom of the substrate and one of the film.", "interface_dipole_eV": "How far joining raises the film's levels against the substrate's, from where a common vacuum level puts them.", "standard_errors": "Rough allowances for tied endings, a field in a slab, charge in r²SCAN's bands or a semimetal's gap on the k-mesh. They aren't statistical, and leave out the method's own error."}, "search": ["the learned potential PET-MAD, with D3's dispersion, relaxed 32 placings, and has a work of separation of 0.71 J/m² for this one", "ZnSe ends, before relaxing and in one cell of its face, in ZnSe, ZnSe at 2.0 Å"], "other_endings": [], "bonding": "shortest distance across 2.82 Å (Na–Zn, the film's atom first); contacts within 1.17 times their covalent radii and 0.7 Å of both atoms' shortest: Na–Zn 11.8 per nm² at 2.82–3.36 Å, Na–Se 13.3 per nm² at 2.84–3.32 Å", "structure": {"cell_A": [[3.991, 5.645, 0.0], [-15.966, 11.289, 0.0], [0.0, 0.0, 43.2]], "symbols": "Zn Se Zn Se Zn Se Zn Se Zn Se Zn Se Zn Se Zn Se Zn Se Zn Se Zn Se Zn Se Zn Se Zn Se Zn Se Zn Se Zn Se Zn Se Zn Se Zn Se Zn Se Zn Se Zn Se Zn Se Zn Se Zn Se Zn Se Zn Se Zn Se Zn Se Zn Se Zn Se Zn Se Zn Se Zn Se Zn Se Zn Se Zn Se Zn Se Zn Se Zn Se Zn Se Zn Se Zn Se Zn Se Zn Se Zn Se Zn Se Zn Se Zn Se Zn Se Zn Se Zn Se Zn Se Zn Se Zn Se Zn Se Zn Se Zn Se Zn Se Na Na Na Na Na Na Na Na Na Na Na Na Na Na Na Na Na Na Na Na Na Na Na Na Na Na Na Na Na Na Na Na Na Na Na Na Na Na Na Na Na Na Na Na", "substrate_atoms": 120, "positions_from_the_learned_potential_A": [[-9.98, 14.53, 7.6], [-11.98, 10.0, 6.97], [-11.97, 11.28, 9.04], [-9.98, 12.7, 9.14], [-9.98, 14.12, 11.14], [-11.97, 15.54, 11.1], [-11.97, 11.29, 13.11], [-9.98, 12.7, 13.11], [-9.98, 14.11, 15.11], [-11.97, 15.52, 15.11], [-11.97, 11.29, 17.1], [-9.98, 12.7, 17.1], [-9.98, 14.11, 19.1], [-11.97, 15.52, 19.1], [-11.95, 11.31, 21.06], [-9.96, 12.73, 21.12], [-9.9, 14.2, 23.07], [-11.97, 15.53, 23.08], [-11.79, 11.03, 25.43], [-9.95, 12.96, 25.19], [-5.99, 8.88, 7.6], [-3.99, 10.0, 6.97], [-3.99, 11.28, 9.04], [-5.99, 7.05, 9.14], [-5.99, 8.48, 11.14], [-7.98, 9.9, 11.1], [-7.98, 5.64, 13.11], [-5.99, 7.06, 13.11], [-5.99, 8.47, 15.11], [-7.98, 9.88, 15.11], [-7.98, 5.64, 17.1], [-5.99, 7.06, 17.1], [-5.99, 8.47, 19.1], [-7.98, 9.88, 19.1], [-4.02, 11.27, 21.07], [-6.01, 7.01, 21.08], [-5.96, 8.36, 23.08], [-7.95, 9.9, 23.12], [-4.6, 10.56, 25.36], [-6.13, 6.93, 25.12], [-9.98, 8.88, 7.6], [-7.99, 10.0, 6.97], [-7.98, 11.28, 9.04], [-5.99, 12.7, 9.14], [-9.98, 8.48, 11.14], [-11.97, 9.9, 11.1], [-7.98, 11.29, 13.11], [-5.99, 12.7, 13.11], [-9.98, 8.47, 15.11], [-11.97, 9.88, 15.11], [-7.98, 11.29, 17.1], [-5.99, 12.7, 17.1], [-9.98, 8.47, 19.1], [-11.97, 9.88, 19.1], [-7.97, 11.32, 21.04], [-9.97, 7.07, 21.11], [-10.01, 8.53, 23.06], [-11.93, 9.99, 23.12], [-8.0, 11.86, 24.49], [-9.9, 7.16, 25.13], [-2.0, 8.88, 7.6], [-3.99, 4.36, 6.97], [-3.99, 5.63, 9.04], [-2.0, 7.05, 9.14], [-1.99, 8.48, 11.14], [-3.99, 9.9, 11.1], [-3.99, 5.64, 13.11], [-2.0, 7.06, 13.11], [-2.0, 8.47, 15.11], [-3.99, 9.88, 15.11], [-3.99, 5.64, 17.1], [-2.0, 7.06, 17.1], [-2.0, 8.47, 19.1], [-3.99, 9.88, 19.1], [-4.0, 5.62, 21.06], [-2.0, 7.03, 21.11], [-2.03, 8.42, 23.09], [-4.02, 9.82, 23.06], [-3.99, 6.14, 24.48], [-2.0, 7.15, 25.27], [1.99, 3.24, 7.6], [-11.98, 15.65, 6.97], [-11.97, 16.92, 9.04], [-13.97, 12.7, 9.14], [2.0, 2.83, 11.14], [0.0, 4.25, 11.1], [0.0, 0.0, 13.11], [-13.97, 12.7, 13.11], [2.0, 2.82, 15.11], [0.0, 4.23, 15.11], [0.0, 0.0, 17.1], [-13.97, 12.7, 17.1], [2.0, 2.82, 19.1], [0.0, 4.23, 19.1], [-0.0, 0.02, 21.04], [-13.96, 12.71, 21.11], [1.95, 2.84, 23.08], [-0.03, 4.24, 23.11], [0.07, 0.52, 24.46], [-13.9, 12.84, 25.22], [-2.0, 3.24, 7.6], [-0.0, 4.36, 6.97], [0.0, 5.63, 9.04], [2.0, 7.05, 9.14], [-1.99, 2.83, 11.14], [-3.99, 4.25, 11.1], [0.0, 5.64, 13.11], [-2.0, 1.41, 13.11], [-2.0, 2.82, 15.11], [-3.99, 4.23, 15.11], [0.0, 5.64, 17.1], [2.0, 7.06, 17.1], [-2.0, 2.82, 19.1], [-3.99, 4.23, 19.1], [-0.0, 5.63, 21.08], [1.98, 7.05, 21.11], [-1.96, 2.76, 23.12], [-3.98, 4.19, 23.12], [-0.14, 5.05, 25.5], [1.95, 7.01, 25.17], [-10.93, 10.64, 36.23], [-11.29, 8.58, 33.26], [-11.14, 10.4, 30.47], [-11.69, 8.52, 26.9], [-13.47, 13.2, 36.23], [-13.83, 11.15, 33.26], [-13.54, 13.2, 30.2], [-14.01, 10.8, 27.34], [-10.21, 14.74, 36.23], [-10.57, 12.69, 33.26], [-10.37, 14.68, 30.4], [-10.7, 12.22, 27.81], [-0.05, 4.48, 36.23], [-0.41, 2.42, 33.26], [0.03, 4.52, 30.2], [-0.17, 2.48, 27.04], [3.22, 6.02, 36.23], [-13.11, 15.25, 33.26], [3.21, 6.0, 30.1], [2.55, 4.16, 26.39], [-2.59, 7.05, 36.23], [-2.95, 4.99, 33.26], [-2.45, 7.13, 30.31], [-2.49, 4.95, 27.34], [-3.31, 2.94, 36.23], [0.32, 6.53, 33.26], [-3.19, 3.06, 30.44], [0.21, 7.11, 27.48], [-5.13, 9.61, 36.23], [-5.49, 7.55, 33.26], [-5.04, 9.55, 30.51], [-4.46, 8.1, 27.12], [-5.85, 5.51, 36.23], [-2.22, 9.09, 33.26], [-5.74, 5.52, 29.96], [-5.91, 4.25, 26.14], [-7.67, 12.18, 36.23], [-8.03, 10.12, 33.26], [-7.76, 12.11, 30.29], [-7.77, 9.09, 26.09], [-8.39, 8.07, 36.23], [-4.76, 11.66, 33.26], [-8.32, 8.28, 30.24], [-5.11, 11.65, 27.84]], "relaxed_positions_A": [[-9.98, 14.53, 7.6], [-11.98, 10.0, 6.97], [-11.97, 11.28, 9.04], [-9.98, 12.7, 9.14], [-9.98, 14.12, 11.14], [-11.97, 15.54, 11.1], [-11.97, 11.29, 13.11], [-9.98, 12.7, 13.11], [-9.98, 14.11, 15.11], [-11.97, 15.52, 15.11], [-11.97, 11.29, 17.1], [-9.98, 12.7, 17.1], [-9.98, 14.11, 19.1], [-11.97, 15.52, 19.1], [-11.95, 11.31, 21.08], [-9.96, 12.74, 21.11], [-9.9, 14.21, 23.09], [-11.97, 15.54, 23.05], [-11.83, 11.04, 25.46], [-9.97, 12.93, 25.16], [-5.99, 8.88, 7.6], [-3.99, 10.0, 6.97], [-3.99, 11.28, 9.04], [-5.99, 7.05, 9.14], [-5.99, 8.48, 11.14], [-7.98, 9.9, 11.1], [-7.98, 5.64, 13.11], [-5.99, 7.06, 13.11], [-5.99, 8.47, 15.11], [-7.98, 9.88, 15.11], [-7.98, 5.64, 17.1], [-5.99, 7.06, 17.1], [-5.99, 8.47, 19.1], [-7.98, 9.88, 19.1], [-4.02, 11.26, 21.1], [-6.01, 7.02, 21.07], [-5.97, 8.35, 23.11], [-7.95, 9.88, 23.11], [-4.39, 10.62, 25.4], [-6.15, 6.91, 25.1], [-9.98, 8.88, 7.6], [-7.99, 10.0, 6.97], [-7.98, 11.28, 9.04], [-5.99, 12.7, 9.14], [-9.98, 8.48, 11.14], [-11.97, 9.9, 11.1], [-7.98, 11.29, 13.11], [-5.99, 12.7, 13.11], [-9.98, 8.47, 15.11], [-11.97, 9.88, 15.11], [-7.98, 11.29, 17.1], [-5.99, 12.7, 17.1], [-9.98, 8.47, 19.1], [-11.97, 9.88, 19.1], [-7.97, 11.32, 21.06], [-9.97, 7.08, 21.11], [-10.02, 8.53, 23.09], [-11.94, 10.0, 23.11], [-8.0, 11.85, 24.5], [-9.89, 7.12, 25.11], [-2.0, 8.88, 7.6], [-3.99, 4.36, 6.97], [-3.99, 5.63, 9.04], [-2.0, 7.05, 9.14], [-1.99, 8.48, 11.14], [-3.99, 9.9, 11.1], [-3.99, 5.64, 13.11], [-2.0, 7.06, 13.11], [-2.0, 8.47, 15.11], [-3.99, 9.88, 15.11], [-3.99, 5.64, 17.1], [-2.0, 7.06, 17.1], [-2.0, 8.47, 19.1], [-3.99, 9.88, 19.1], [-3.99, 5.64, 21.07], [-2.0, 7.05, 21.1], [-2.03, 8.44, 23.12], [-4.03, 9.81, 23.04], [-3.99, 6.12, 24.54], [-1.97, 7.15, 25.23], [1.99, 3.24, 7.6], [-11.98, 15.65, 6.97], [-11.97, 16.92, 9.04], [-13.97, 12.7, 9.14], [2.0, 2.83, 11.14], [0.0, 4.25, 11.1], [0.0, 0.0, 13.11], [-13.97, 12.7, 13.11], [2.0, 2.82, 15.11], [0.0, 4.23, 15.11], [0.0, 0.0, 17.1], [-13.97, 12.7, 17.1], [2.0, 2.82, 19.1], [0.0, 4.23, 19.1], [-0.0, 0.03, 21.05], [-13.96, 12.72, 21.1], [1.95, 2.85, 23.1], [-0.03, 4.24, 23.09], [0.05, 0.5, 24.5], [-13.91, 12.83, 25.18], [-2.0, 3.24, 7.6], [-0.0, 4.36, 6.97], [0.0, 5.63, 9.04], [2.0, 7.05, 9.14], [-1.99, 2.83, 11.14], [-3.99, 4.25, 11.1], [0.0, 5.64, 13.11], [-2.0, 1.41, 13.11], [-2.0, 2.82, 15.11], [-3.99, 4.23, 15.11], [0.0, 5.64, 17.1], [2.0, 7.06, 17.1], [-2.0, 2.82, 19.1], [-3.99, 4.23, 19.1], [-0.01, 5.63, 21.1], [1.98, 7.06, 21.09], [-1.97, 2.78, 23.13], [-3.99, 4.21, 23.09], [-0.09, 5.1, 25.47], [1.92, 7.0, 25.14], [-10.93, 10.65, 36.26], [-11.29, 8.59, 33.29], [-11.13, 10.37, 30.44], [-11.69, 8.51, 26.93], [-13.47, 13.21, 36.26], [-13.83, 11.15, 33.29], [-13.5, 13.21, 30.26], [-13.95, 10.92, 27.5], [-10.2, 14.75, 36.26], [-10.57, 12.69, 33.29], [-10.38, 14.69, 30.41], [-10.58, 12.22, 27.84], [-0.04, 4.49, 36.26], [-0.41, 2.43, 33.29], [0.03, 4.5, 30.22], [-0.21, 2.48, 27.05], [3.22, 6.03, 36.26], [-13.11, 15.26, 33.29], [3.23, 6.03, 30.14], [2.54, 4.1, 26.7], [-2.58, 7.05, 36.26], [-2.95, 5.0, 33.29], [-2.45, 7.16, 30.33], [-2.4, 5.03, 27.45], [-3.31, 2.95, 36.26], [0.32, 6.54, 33.29], [-3.23, 3.11, 30.44], [0.3, 7.08, 27.57], [-5.12, 9.62, 36.26], [-5.49, 7.56, 33.29], [-5.06, 9.56, 30.51], [-4.51, 8.09, 27.16], [-5.85, 5.51, 36.26], [-2.22, 9.1, 33.29], [-5.77, 5.57, 30.01], [-5.84, 4.22, 26.54], [-7.66, 12.18, 36.26], [-8.03, 10.13, 33.29], [-7.77, 12.12, 30.33], [-7.84, 9.02, 26.24], [-8.39, 8.08, 36.26], [-4.76, 11.67, 33.29], [-8.32, 8.28, 30.25], [-5.26, 11.62, 27.89]], "largest_force_eV_per_A": 0.034}, "notes_on_the_results": {"warnings": ["The Fermi level has reached r²SCAN's own conduction band, whose carriers hold it back, so the barriers are less sure. The edges are read just behind the relaxed atoms.", "The joined cell has rearranged, moving an atom of Na in Na by 1.6 Å, and another search could end elsewhere."]}, "run_times": ["structure search with the learned potential PET-MAD and D3 (164 atoms): 405 s on 16 vCPUs (AMD EPYC).", "r²SCAN+rVV10 potentials and edges of a bulk crystal in our DFT code (2 atoms): 5 s on 16 vCPUs (Intel Xeon).", "HSE06 band edges of a bulk crystal in our DFT code (2 atoms): 6 s on 16 vCPUs (AMD EPYC).", "r²SCAN+rVV10 relaxation of a slab in our DFT code, 3 runs (44 to 164 atoms): 57 to 595 s each on 16 vCPUs (AMD EPYC).", "r²SCAN+rVV10 single point of a slab in our DFT code (164 atoms): 211 s on 60 vCPUs (AMD EPYC).", "r²SCAN+rVV10 single point of a slab in our DFT code, 2 runs (44 to 120 atoms): 54 to 328 s each on 16 vCPUs (AMD EPYC)."]}